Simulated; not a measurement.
{"formula": "Ta4Ru2N", "space_group": "Fd-3m", "property": "orbital make-up of the electronic states", "method": {"name": "r²SCAN, with Löwdin's projections of the states", "program": "our DFT code", "known_error": "In our tests on 61 crystals, our DFT code and VASP agreed within 0.05 eV on a centre and 1 point on a share nine times in ten, but another choice of orbitals often changes a share by 10 to 60% of itself, and typically moves a centre by 0.1 eV, or by 0.3 for an early metal's d and 0.7 for a metal's p."}, "notes": ["Our DFT code projects the states on free atoms' orbitals, made orthogonal by Löwdin's method, and our own script averages over energy, so counts and shares are approximate.", "A shell's centre is the mean energy of the middle 80% of its filled states, over all its element's atoms, and its marks are the means around their 10% and 90% points. Its count includes its share of the bonds, so a formally empty shell has one too.", "What a shell has below the lowest energy that is counted, as in the 2s bands of N, O and F, is left out, so its count can be short.", "Energies are from the Fermi level, and states are counted down to −12 eV. A shell may have gaps between its marks, so its centre is a mean and needn't be a level. Weight in a distant band can pull a mark far out, and the centre too.", "Densities of states are of both spins, and are converged to about 5%, except beside narrow peaks and in dips. Those at the Fermi level are averaged over about 0.1 eV, so beside a steep edge they take in its tail.", "The rest of the states lies in shells that aren't named, such as most elements' outer s, or in no orbital, as between the atoms. Most metals' empty p shells aren't projected on, so their neighbours' counts and shares take in part of that weight.", "These states are calculated without spin–orbit coupling, which would split Ta 5d."], "structure": {"origin_choice": 2, "cell": {"a": 11.852}, "sites": [["Ta", "16c", 0, 0, 0], ["Ta", "48f", 0.441, 0.125, 0.125], ["Ru", "32e", 0.2161, 0.2161, 0.2161], ["N", "16d", 0.5, 0.5, 0.5]], "relaxed_in": "r²SCAN", "starting_structure": "a guess, made by putting other elements into another crystal's structure, and relaxing or resizing it with learned potentials"}, "values": {"filled_shells": {"Ta 5d": {"electrons_per_atom": 3.7, "centre_eV": -3.07, "lower_mark_eV": -6.0, "upper_mark_eV": -0.6}, "Ru 4d": {"electrons_per_atom": 7.2, "centre_eV": -3.06, "lower_mark_eV": -4.8, "upper_mark_eV": -0.9}, "N 2p": {"electrons_per_atom": 4.1, "centre_eV": -6.36, "lower_mark_eV": -7.8, "upper_mark_eV": -3.6}}, "states_at_the_fermi_level_per_eV_per_atom": 0.28, "mean_states_per_eV_per_atom_in_ranges_from_the_fermi_level": {"−1.5 to 0 eV": 0.66, "−0.3 to 0 eV": 0.6, "0 to 0.3 eV": 0.37, "0 to 1.5 eV": 0.72}, "shares_at_the_fermi_level_percent": {"Ta 5d": 54, "Ru 4d": 33, "N 2p": 2, "the rest": 11}, "states_at_the_fermi_level_per_eV_per_atom_of_its_element": {"Ta 5d": 0.26, "Ru 4d": 0.32, "N 2p": 0.03}}, "ground_state": {"method": "r²SCAN", "program": "our DFT code", "energy_above_hull_meV_per_atom": 40, "magnetic_order": "none"}, "notes_on_the_results": {"notes": ["Within 1.5 eV of the Fermi level the density of states, per eV and atom and averaged over about 0.1 eV, is highest (1.14) at −0.45 eV. It stays above half of that from −0.62 to −0.12 eV. Within 1.5 eV of the Fermi level it is lowest (0.26) at +0.05 eV."]}, "run_times": {"this_property": ["Our DFT code, r²SCAN single point with density of states (28 atoms, 5×5×5 k-mesh, 10×10×10 k-mesh for the density of states): 76 s on 16 vCPUs (Intel Xeon)."]}}